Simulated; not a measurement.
{"formula": "K3AuS13", "space_group": "P2/c", "property": "orbital make-up of the electronic states", "method": {"name": "r²SCAN+rVV10, with Löwdin's projections of the states", "program": "our DFT code", "known_error": "In our tests on 61 crystals, our DFT code and VASP agreed within 0.05 eV on a centre and 1 point on a share nine times in ten, but another choice of orbitals often changes a share by 10 to 60% of itself, and typically moves a centre by 0.1 eV, or by 0.3 for an early metal's d and 0.7 for a metal's p."}, "notes": ["Our DFT code projects the states on free atoms' orbitals, made orthogonal by Löwdin's method, and our own script averages over energy, so counts and shares are approximate.", "A shell's centre is the mean energy of the middle 80% of its filled states, over all its element's atoms, and its marks are the means around their 10% and 90% points. Its count includes its share of the bonds, so a formally empty shell has one too.", "Energies are from the valence-band top, and states are counted down to −12 eV, or −17 for K 3p and S 3p. A shell may have gaps between its marks, so its centre is a mean and needn't be a level. Weight in a distant band can pull a mark far out, and the centre too.", "The shares of the highest filled and the lowest empty state are means over any states that are degenerate with them. Those within 0.3 eV can differ, since a flatter band nearby can outweigh that state.", "The rest of the states lies in shells that aren't named, such as most elements' outer s, or in no orbital, as between the atoms. Most metals' empty p shells aren't projected on, so their neighbours' counts and shares take in part of that weight.", "These states are calculated without spin–orbit coupling, which would split Au 5d."], "caution": "The crystal's structure or ground state is in some doubt; see the notes after the results.", "structure": {"cell": {"a": 14.253, "b": 4.684, "c": 12.843, "beta": 93.72}, "sites": [["K", "2e", 0, 0.3114, 0.25], ["K", "4g", 0.2872, 0.278, 0.1755], ["Au", "2b", 0.5, 0.5, 0], ["S", "2f", 0.5, 0.8821, 0.25], ["S", "4g", 0.0812, 0.1899, 0.5818], ["S", "4g", 0.1489, 0.2113, 0.7281], ["S", "4g", 0.1536, 0.4174, 0.4752], ["S", "4g", 0.2653, 0.1583, 0.4318], ["S", "4g", 0.3732, 0.2047, 0.5435], ["S", "4g", 0.4187, 0.3667, 0.8389]], "relaxed_in": "r²SCAN+rVV10", "starting_structure": "a guess, made by putting other elements into another crystal's structure, and relaxing or resizing it with learned potentials"}, "values": {"filled_shells": {"K 3p": {"electrons_per_atom": 6.0, "centre_eV": -13.23, "lower_mark_eV": -13.4, "upper_mark_eV": -13.1}, "Au 5d": {"electrons_per_atom": 9.3, "centre_eV": -4.71, "lower_mark_eV": -6.7, "upper_mark_eV": -2.7}, "S 3p": {"electrons_per_atom": 4.3, "centre_eV": -3.48, "lower_mark_eV": -8.3, "upper_mark_eV": -0.8}}, "shares_within_0.3_eV_of_the_valence_band_top_percent": {"S 3p": 95, "the rest": 5}, "shares_within_0.3_eV_of_the_conduction_band_bottom_percent": {"S 3p": 71, "Au 5d": 19, "the rest": 9}, "shares_of_the_highest_filled_state_percent": {"S 3p": 96, "the rest": 4}, "shares_of_the_lowest_empty_state_percent": {"S 3p": 69, "Au 5d": 20, "the rest": 11}}, "ground_state": {"method": "r²SCAN+rVV10", "program": "our DFT code", "energy_above_hull_meV_per_atom": 0, "magnetic_order": "none"}, "notes_on_the_results": {"notes": ["The highest energy at which K 3p holds most of the states is −12.91 eV, and the next band begins 1.10 eV above that.", "The remaining notes are on the crystal's structure and ground state.", "At its size, the gap in r²SCAN+rVV10 is typically 20 to 40% too narrow, by our tests, and can be under half the real one."]}, "run_times": {"this_property": ["Our DFT code, r²SCAN+rVV10 single point with density of states (34 atoms, 54 k-points, 240-point k-mesh for the density of states): 2.5 min on 16 vCPUs (Intel Xeon)."]}}